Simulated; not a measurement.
{"formula": "BaGaAsO", "space_group": "P6_3mc", "property": "Bader charges", "method": {"name": "r²SCAN, with Bader's analysis of the density", "program": "our DFT code", "known_error": "In our tests on over 100 crystals, our DFT code's and VASP's mean charges of an element differed by 0.01 e in the median, and by about 0.3 e at most, in perchlorates, where our DFT code's match a calculation with all the electrons."}, "notes": ["A Bader charge is not an oxidation state: in a salt it's usually smaller, and in an alloy it also counts how the atoms share the space.", "Our own script averages the atoms' charges, and gives any maximum of the density on a bond between two like atoms of a non-metal or metalloid to those atoms.", "The remaining notes are on the crystal's structure and ground state.", "The gap in r²SCAN is typically 20 to 30% too narrow, by our tests."], "values": {"mean_charges_e": {"Ba": 1.5, "Ga": 0.99, "As": -1.11, "O": -1.39}, "mean_basin_volumes_Å3": {"Ba": 26.2, "Ga": 15.9, "As": 33.2, "O": 16.9}}, "structure": {"cell": {"a": 4.153, "c": 12.34}, "sites": [["Ba", "2b", "1/3", "2/3", 0], ["Ga", "2a", 0, 0, 0.222], ["As", "2b", "1/3", "2/3", 0.2901], ["O", "2a", 0, 0, 0.0718]], "relaxed_in": "r²SCAN", "starting_structure": "a guess, made by putting other elements into another crystal's structure, and relaxing or resizing it with learned potentials"}, "ground_state": {"method": "r²SCAN", "program": "our DFT code", "energy_above_hull_meV_per_atom": 0, "magnetic_order": "none"}, "run_times": {"this_property": ["Our DFT code, r²SCAN single point with Bader charges (8 atoms, 243 k-points): 11 s on 4 vCPUs (AMD EPYC)."]}}